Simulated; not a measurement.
{"formula": "Y10RuZn3", "space_group": "P6_3/mmc", "property": "magnetic ground state among collinear orders", "method": {"name": "r²SCAN", "program": "dft", "known_error": "On metals with no moment on V to Ni or in an f shell in our tests, it told rightly whether a magnet has a net moment or is an antiferromagnet in 4 of 7, gave moments to 7 of 18 that have no magnetic order, and made weak magnets' moments several times too large. Its competing phases and elements may have used any of our builds. Put on one zero, their energies agreed within 0.13 meV per atom in nine of ten, but about one magnetic run in fifty ended in another state."}, "notes": ["The moments are spins alone, and a site's is that within a sphere whose radius is about 0.4 of its atom's shortest bond.", "A label such as Y1 counts that element's sites, in the structure's order.", "The polarisation is averaged over about 0.1 eV."], "caution": "Some of these results are doubtful; see the notes after them.", "values": {"magnetic_order": "ferromagnetic", "kind_of_order_is_decided_in_this_method": false, "net_moment_μB_per_formula_unit": 1.14, "magnetisation_T": 0.035, "site_moments_μB": {"Y1": 0.1, "Y3": 0.04, "Ru": -0.06}, "spin_polarisation_at_fermi_level_percent": 3, "list_of_orders": [{"order": "parallel spins", "energy_meV_per_magnetic_atom": 0}, {"order": "no moments", "energy_meV_per_magnetic_atom": 5.8}]}, "structure": {"cell": {"a": 9.533, "c": 9.546}, "sites": [["Y", "2a", 0, 0, 0], ["Y", "6h", 0.542, 0.084, 0.25], ["Y", "12k", 0.2077, 0.4154, 0.0608], ["Ru", "2c", "1/3", "2/3", 0.25], ["Zn", "6h", 0.8845, 0.769, 0.25]], "relaxed_in": "r²SCAN", "starting_structure": "a guess, made by putting other elements into another crystal's structure, and relaxing or resizing it with learned potentials"}, "ground_state": {"method": "r²SCAN", "program": "dft", "energy_above_hull_meV_per_atom": 14}, "notes_on_the_results": {"notes": ["By their coarse meshes of k-points, the list's energies can be several meV off.", "The magnetic order is undecided, since the lowest states are too close to rank with confidence. One of them has no moments, and the values are for another. DFT often gives a metal weak moments that the real one lacks, so this one's may not be real.", "No state is clearly lower than this one, of those found from six collinear starts. The list's distances and energies, per magnetic atom, are from rougher runs with fewer k-points, on the structure relaxed from parallel spins. With the full k-points, and relaxed only where that promised a gain, the best other state lies 3.6 meV per magnetic atom higher. Most of the moment lies outside the spheres of the atoms that count as magnetic, so these energies aren't couplings between those atoms' spins. One rougher run, whose opposed spins are slight within the atomic spheres, ended 1.3 meV per magnetic atom below parallel spins, and isn't counted among the other states. The atoms that count as magnetic here are 1/10 of the Y and all of the Ru."]}}